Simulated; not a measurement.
{"material": "I-42d MgGeAs₂(001) on P4/nmm BaZrN₂(001)", "family": "junctions of semiconductors and insulators", "design": {"substrate": "BaZrN2", "film": "MgGeAs2", "fit": 1}, "method": "One abrupt interface between two stoichiometric slabs in vacuum, at 0 K, with the film strained to the substrate. Indices are on the axes of each space group's standard setting. Each crystal was relaxed beforehand in r²SCAN+rVV10 in VASP. The learned potential PET-MAD ranked its faces and endings, and with D3 chose the arrangement, and but for magnetic metals and some other magnets set the film's thinning and inner displacements and each slab's far face, which DFT holds as they are. r²SCAN+rVV10 in our DFT code (PAW, 480 eV, dipole correction) relaxed up to 6 Å on each side of the interface, and the same atoms of each slab alone, for up to three pairs of endings. The values are those of the pair with the highest work of separation less the cost of its two cuts, which is the potential's less what the bare slabs gain in DFT. Band edges are those of the unstrained bulk crystals in HSE06, plus any spin–orbit shift from r²SCAN in VASP, lined up by the atoms' potentials in each slab's middle, and followed to the interface along any field there.", "check_against_measurements": {"summary": "The valence offsets were compared with published measurements on 103 pairs, whatever face was measured, and the conduction offsets on 40, many of them derived from measured gaps. They were 0.91 and 0.93 eV off (root mean square). Half of the valence offsets were within 0.38 eV, but 19 missed by over 1 eV, and the worst by 3.9 eV. Sorted afterwards, those with a face that is said to be made neutral by a partly filled plane, or with a warning of a field, did no better than predicting no change, and those with a gap of over 6 eV were about 1.2 eV off. The work and the dipole are unchecked. About a fifth of the library was added after this comparison: most of its magnets, ordered alloys and semimetals, every crystal of over 24 atoms, and those with Pr, Nd or a noble gas.", "properties": {"valence offset": {"bar": "missed, with a mean error in a change of 0.92 eV, against a bar of 0.35 and 1.76 for predicting no change", "least_change_taken_as_resolved": "0.95 eV"}, "conduction offset": {"bar": "missed, with a mean error in a change of 0.70 eV, against a bar of 0.35 and 1.42 for predicting no change", "least_change_taken_as_resolved": "0.95 eV"}}}, "known_limit": "Our DFT code often warns that a k-mesh, which is shifted off Γ, lacks the crystal's symmetry. For 107 bulk crystals with that warning, the HSE06 gaps were within 0.1 eV of VASP's. Its effect on the slabs is untested.", "warnings": ["Nothing tests how far the two crystals would react in time, or whether this interface could be grown. Other faces, endings or oxygen contents can give very different values."], "caution": "Some of these results are doubtful; see the notes after them.", "substrate": {"formula": "BaZrN2", "space_group": "P4/nmm", "lattice_lengths_A": [4.163, 4.163, 8.362], "face": "(001)", "cells_in_the_ending": 1, "outer_planes_before_relaxing": "BaN, Zr at 2.2 Å, N₂ at 2.9 Å", "on_the_relaxed_bare_face": "each element's outermost atom lies at a depth of 0.0 Å for Ba, 0.3 Å for N and 2.2 Å for Zr", "hse06_gap_eV": 1.98, "r2scan_rvv10_gap_without_spin_orbit_coupling_eV": 1.43, "spin_orbit_coupling_included": true, "bare_ionisation_energy_eV": 2.73, "bare_electron_affinity_eV": 0.74}, "film": {"formula": "MgGeAs2", "space_group": "I-42d", "lattice_lengths_A": [5.944, 5.944, 11.071], "face": "(001)", "cells_in_the_ending": 1, "outer_planes_before_relaxing": "As, MgGe at 1.4 Å, As₂ at 2.8 Å (the cut goes through a plane of As₂, and leaves it partly filled, with As)", "on_the_relaxed_bare_face": "each element's outermost atom lies at a depth of 0.0 Å for As, 1.2 Å for Mg and 1.6 Å for Ge", "note": "The lattice lengths are the unstrained crystal's, and the bare levels the strained film's.", "hse06_gap_eV": 1.51, "r2scan_rvv10_gap_without_spin_orbit_coupling_eV": 1.25, "spin_orbit_coupling_included": true, "bare_ionisation_energy_eV": 5.49, "bare_electron_affinity_eV": 3.98}, "fit": "1 cell of MgGeAs₂(001) on 2 of BaZrN₂(001), with [100] along [110], in 34.7 Å² and 80 atoms; the film is strained by −1.0% and −1.0% in the plane and +1.3% along its normal", "values": {"valence_offset_eV": 1.34, "conduction_offset_eV": 0.87, "work_of_separation_J_per_m2": 1.73, "shortest_distance_across_A": 1.89, "interface_dipole_eV": 4.11, "alignment": "staggered (type II), with the lower conduction edge in BaZrN₂ and the higher valence edge in MgGeAs₂"}, "standard_errors": {}, "definitions": {"valence_offset_eV": "The film's valence edge less the substrate's.", "conduction_offset_eV": "The film's conduction edge less the substrate's.", "work_of_separation_J_per_m2": "The energy to part the interface into two relaxed slabs, with the film still strained.", "shortest_distance_across_A": "The shortest distance between an atom of the substrate and one of the film.", "interface_dipole_eV": "How far joining raises the film's levels against the substrate's, from where a common vacuum level puts them."}, "search": ["the learned potential PET-MAD, with D3's dispersion, relaxed 32 placings, and has a work of separation of 1.63 J/m² for this one", "BaZrN₂ ends, before relaxing and in one cell of its face, in BaN, Zr at 2.2 Å, N₂ at 2.9 Å", "MgGeAs₂ ends, before relaxing and in one cell of its face, in As, MgGe at 1.4 Å, As₂ at 2.8 Å (the cut goes through a plane of As₂, and leaves it partly filled, with As)"], "other_endings": [], "bonding": "shortest distance across 1.89 Å (As–N, the film's atom first); contacts within 1.17 times their covalent radii and 0.7 Å of both atoms' shortest: As–N 2.9 per nm² at 1.89 Å, Mg–N 2.9 per nm² at 2.18 Å, Ge–Ba 5.8 per nm² at 3.27–3.40 Å, As–Ba 2.9 per nm² at 3.66 Å", "structure": {"cell_A": [[4.163, 4.163, 0.0], [-4.163, 4.163, 0.0], [0.0, 0.0, 60.48]], "symbols": "Ba N Zr N N Zr N Ba Ba N Zr N N Zr N Ba Ba N Zr N N Zr N Ba Ba N Zr N N Zr N Ba Ba N Zr N N Zr N Ba Ba N Zr N N Zr N Ba As Mg Ge As As Mg Ge As As Mg Ge As As Mg Ge As As Mg Ge As As Mg Ge As As Mg Ge As As Mg Ge As", "substrate_atoms": 48, "positions_from_the_learned_potential_A": [[0.01, 2.08, 7.13], [-2.09, 4.16, 7.48], [-2.08, 4.16, 9.45], [0.0, 8.32, 10.19], [-2.08, 6.24, 10.19], [-0.0, 2.08, 10.91], [0.0, 2.08, 12.9], [-2.08, 4.16, 13.08], [0.0, 2.08, 15.63], [-2.08, 4.16, 15.81], [-2.08, 4.16, 17.8], [0.0, 0.0, 18.54], [2.08, 2.08, 18.54], [0.0, 2.08, 19.27], [0.0, 2.08, 21.26], [-2.08, 4.16, 21.45], [0.0, 2.08, 23.99], [-2.08, 4.16, 24.17], [-2.07, 4.18, 26.16], [-0.0, 8.31, 26.86], [-2.07, 6.24, 27.0], [-0.05, 2.06, 27.56], [-0.12, 2.03, 29.5], [-2.1, 4.29, 30.0], [0.01, 6.24, 7.13], [2.08, 4.16, 7.48], [2.08, 4.16, 9.45], [0.0, 4.16, 10.19], [2.08, 6.24, 10.19], [-0.0, 6.24, 10.91], [0.0, 6.24, 12.9], [2.08, 4.16, 13.08], [0.0, 6.24, 15.63], [2.08, 4.16, 15.81], [2.08, 4.16, 17.8], [0.0, 4.16, 18.54], [2.08, 6.24, 18.54], [0.0, 6.24, 19.27], [0.0, 6.24, 21.26], [2.08, 4.16, 21.45], [0.0, 6.24, 23.99], [2.08, 4.16, 24.17], [2.07, 4.15, 26.16], [0.0, 4.18, 26.94], [2.07, 6.24, 26.8], [0.04, 6.26, 27.68], [0.14, 6.27, 29.69], [1.92, 4.01, 29.85], [2.45, 2.46, 53.35], [-0.78, 4.62, 52.02], [3.22, 3.71, 51.62], [1.26, 4.38, 50.42], [-2.97, 4.1, 50.55], [1.17, 2.13, 49.08], [1.22, 6.35, 49.0], [-0.98, 2.26, 47.63], [-0.78, 6.23, 47.63], [3.28, 4.25, 46.23], [-0.88, 4.25, 46.23], [-2.86, 4.35, 44.83], [1.1, 4.15, 44.83], [1.2, 6.33, 43.43], [1.2, 2.17, 43.43], [-0.98, 6.43, 42.03], [-0.78, 2.07, 42.03], [-0.88, 4.25, 40.62], [3.28, 4.25, 40.63], [1.3, 4.35, 39.22], [-3.06, 4.15, 39.22], [1.2, 2.17, 37.82], [1.2, 6.33, 37.82], [-0.95, 2.25, 36.47], [-0.8, 6.23, 36.39], [3.27, 4.29, 35.01], [-0.9, 4.19, 35.03], [-2.87, 4.27, 33.58], [1.08, 4.41, 33.59], [0.21, 6.39, 31.86], [1.68, 2.27, 32.56], [-0.44, 1.86, 31.34]], "relaxed_positions_A": [[0.01, 2.08, 7.13], [-2.09, 4.16, 7.48], [-2.08, 4.16, 9.45], [0.0, 8.32, 10.19], [-2.08, 6.24, 10.19], [0.0, 2.08, 10.91], [0.0, 2.08, 12.9], [-2.08, 4.16, 13.08], [0.0, 2.08, 15.63], [-2.08, 4.16, 15.81], [-2.08, 4.16, 17.8], [0.0, 0.0, 18.54], [2.08, 2.08, 18.54], [0.0, 2.08, 19.27], [0.0, 2.08, 21.26], [-2.08, 4.16, 21.45], [0.0, 2.08, 23.99], [-2.08, 4.16, 24.17], [-2.07, 4.17, 26.17], [-0.0, 8.31, 26.85], [-2.07, 6.24, 26.95], [-0.04, 2.05, 27.58], [-0.08, 2.03, 29.53], [-2.06, 4.24, 30.04], [0.01, 6.24, 7.13], [2.08, 4.16, 7.48], [2.08, 4.16, 9.45], [0.0, 4.16, 10.19], [2.08, 6.24, 10.19], [0.0, 6.24, 10.91], [0.0, 6.24, 12.9], [2.08, 4.16, 13.08], [0.0, 6.24, 15.63], [2.08, 4.16, 15.81], [2.08, 4.16, 17.8], [0.0, 4.16, 18.54], [2.08, 6.24, 18.54], [0.0, 6.24, 19.27], [0.0, 6.24, 21.26], [2.08, 4.16, 21.45], [0.0, 6.24, 23.99], [2.08, 4.16, 24.17], [2.07, 4.15, 26.16], [0.0, 4.17, 26.92], [2.07, 6.24, 26.83], [0.03, 6.25, 27.68], [0.12, 6.26, 29.7], [1.93, 4.01, 29.83], [2.45, 2.49, 53.38], [-0.78, 4.66, 52.05], [3.22, 3.74, 51.65], [1.26, 4.42, 50.45], [-2.97, 4.13, 50.57], [1.18, 2.16, 49.11], [1.22, 6.39, 49.03], [-0.97, 2.3, 47.66], [-0.78, 6.27, 47.66], [3.29, 4.28, 46.25], [-0.88, 4.29, 46.26], [-2.86, 4.38, 44.86], [1.11, 4.19, 44.85], [1.21, 6.37, 43.45], [1.21, 2.21, 43.46], [-0.97, 6.46, 42.05], [-0.78, 2.11, 42.05], [-0.88, 4.28, 40.65], [3.29, 4.29, 40.65], [1.3, 4.38, 39.25], [-3.06, 4.19, 39.25], [1.21, 2.21, 37.84], [1.21, 6.37, 37.85], [-0.94, 2.29, 36.49], [-0.8, 6.26, 36.42], [3.25, 4.33, 35.03], [-0.9, 4.23, 35.06], [-2.88, 4.27, 33.6], [1.06, 4.44, 33.6], [0.17, 6.44, 31.87], [1.64, 2.28, 32.58], [-0.43, 1.75, 31.36]], "largest_force_eV_per_A": 0.027}, "notes_on_the_results": {"warnings": ["The slab of BaZrN₂ carries a field, by which its levels are put 0.20 eV lower at the interface than in its middle. The values are less sure for that.", "MgGeAs₂'s bare levels, and so the dipole, are those of its partly filled plane, and may be far from a real surface's. So may the line-up, where the crystals hardly bond.", "The crystals have begun to react or mix, and the values include that. These atoms have lost at least half of their shortest bonds to their own crystal, and are bonded to the other: 1 As of MgGeAs₂ (from Mg to N)."]}, "run_times": ["structure search with the learned potential PET-MAD and D3 (80 atoms): 160 s on 16 vCPUs (AMD EPYC).", "r²SCAN+rVV10 potentials and edges of a bulk crystal in our DFT code, 2 runs (8 atoms): 4 to 6 s each on 16 vCPUs (AMD EPYC).", "HSE06 band edges of a bulk crystal in our DFT code, 2 runs (8 atoms): 21 to 23 s each on 16 vCPUs (AMD EPYC).", "r²SCAN+rVV10 relaxation of a slab in our DFT code (80 atoms): 1,391 s on 16 vCPUs (AMD EPYC).", "r²SCAN+rVV10 single point of a slab in our DFT code (80 atoms): 943 s on 16 vCPUs (Intel Xeon).", "r²SCAN+rVV10 relaxation of a slab in our DFT code, 2 runs (32 to 48 atoms): 70 to 143 s each on 16 vCPUs (AMD EPYC, Intel Xeon).", "r²SCAN+rVV10 single point of a slab in our DFT code, 2 runs (32 to 48 atoms): 24 to 32 s each on 16 vCPUs (Intel Xeon)."]}